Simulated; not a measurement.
{"formula": "LaScGa", "space_group": "Pnma", "property": "magnetic ground state among collinear orders", "method": {"name": "r²SCAN", "program": "our DFT code", "known_error": "On metals with no moment on V to Ni or in an f shell in our tests, it told rightly whether a magnet has a net moment or is an antiferromagnet in 4 of 7, gave moments to 7 of 18 that have no magnetic order, and made weak magnets' moments several times too large. Its competing phases and elements may have used any of our builds. Put on one zero, their energies agreed within 0.13 meV per atom in nine of ten, but about one magnetic run in fifty ended in another state."}, "notes": ["The moments are spins alone, and a site's is that within a sphere whose radius is about 0.4 of its atom's shortest bond."], "caution": "Some of these results are doubtful; see the notes after them.", "values": {"magnetic_order": "antiferromagnetic", "kind_of_order_is_decided_in_this_method": true, "net_moment_μB_per_formula_unit": 0.0, "site_moments_μB": {"La": [0.07, -0.07], "Sc": [0.1, -0.1]}, "list_of_orders": [{"order": "the ground state's order (spins opposed in all of the Sc–Sc pairs at 3.43 Å)", "energy_meV_per_magnetic_atom": -3.5}, {"order": "parallel spins (0.2 μB on La and 0.2 μB on Sc)", "energy_meV_per_magnetic_atom": 0}, {"order": "parallel spins", "energy_meV_per_magnetic_atom": 5.1}, {"order": "no moments", "energy_meV_per_magnetic_atom": 12.9}]}, "structure": {"cell": {"a": 8.091, "b": 4.644, "c": 8.345}, "sites": [["La", "4c", 0.0196, 0.25, 0.1655], ["Sc", "4c", 0.1426, 0.25, 0.5705], ["Ga", "4c", 0.2948, 0.25, 0.8849]], "relaxed_in": "r²SCAN", "starting_structure": "a guess, made by putting other elements into another crystal's structure, and relaxing or resizing it with learned potentials"}, "ground_state": {"method": "r²SCAN", "program": "our DFT code", "energy_above_hull_meV_per_atom": 0}, "repeats": [{"of": "relaxation and ground state", "report": ["VASP relaxed LaScGa again in r²SCAN, from our DFT code's structure and magnetic order, with VASP's own PAW files and energies of the elements. Our DFT code's values are in brackets.", "It has space group Pnma, with a = 8.089 Å (8.091 Å), b = 4.644 Å (4.644 Å), c = 8.344 Å (8.345 Å), and no atom shifted by more than 0.003 Å within the cell.", "Formation energy: −0.544 eV per atom (−0.542).", "Volume: 26.12 Å³ per atom (26.13).", "Gap: 0.00 eV (0.00).", "Largest site moment: 0.10 μB (0.10).", "The repeat started only from the ground state's magnetic order, so it doesn't test which order is lowest."], "run_times": {"this_calculation": ["The learned potential PET-OMat, finite-difference Hessian to precondition DFT's relaxation (12 atoms): 12 s on 4 vCPUs (AMD EPYC).", "VASP, r²SCAN relaxation (12 atoms, 270 k-points, spin-polarised, 8 steps): 3.2 h on 32 vCPUs (Intel Xeon).", "VASP, r²SCAN single point with band energies (12 atoms, 270 k-points, bands at 105 k-points, spin-polarised): 33 min on 32 vCPUs (Intel Xeon).", "Together these used 119 vCPU-hours."]}}], "notes_on_the_results": {"notes": ["By their coarse meshes of k-points, the list's energies can be several meV off.", "Spins are opposed in all of the La–Sc pairs at 3.46 Å and in all of the Sc–Sc pairs at 3.48 Å. DFT often gives a metal weak moments that the real one lacks, so this one's may not be real.", "This is the lowest state found from 53 collinear starts. The list's distances and energies, per La or Sc atom, are from rougher runs with fewer k-points, on the structure relaxed from parallel spins. With the two compared states relaxed and with the full k-points, this state lies 5.7 meV per La or Sc atom below parallel spins."]}}